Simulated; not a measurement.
{"material": "C2/m BiSe₂(100) on P4/nmm BaZrN₂(001)", "family": "junctions of semiconductors and insulators", "design": {"substrate": "BaZrN2", "film": "BiSe2", "fit": 1}, "method": "One abrupt interface between two stoichiometric slabs in vacuum, at 0 K, with the film strained to the substrate. Indices are on the axes of each space group's standard setting. Each crystal was relaxed beforehand in r²SCAN+rVV10 in VASP. The learned potential PET-MAD ranked its faces and endings, and with D3 chose the arrangement, and but for magnetic metals and some other magnets set the film's thinning and inner displacements and each slab's far face, which DFT holds as they are. r²SCAN+rVV10 in our DFT code (PAW, 480 eV, dipole correction) relaxed up to 6 Å on each side of the interface, and the same atoms of each slab alone, for up to three pairs of endings. The values are those of the pair with the highest work of separation less the cost of its two cuts, which is the potential's less what the bare slabs gain in DFT. That pair's bare film is then compared, by its shape, with a table, made once beforehand, of the substrates that this library's calculations relaxed for the same cut of its face. Here the most like of them lies clearly above the lowest in a cell that tiles this one, of those with no more paired anions. So the film is also started from that lowest slab, strained to fit, and relaxed and run in the same way as the search's. It ends 0.20 J/m² lower, so the work of separation, the film's bare levels and the dipole are that film's. The field that carries the film's band edges to the interface in the joined cell is still fitted with the search's own film. Band edges are those of the unstrained bulk crystals in HSE06, plus any spin–orbit shift, lined up by the atoms' potentials in each slab's middle, and followed to the interface along any field there. The spin–orbit shifts of BiSe₂ are HSE06's own, on that build. They're how far the whole zone's edges move, against the mean potential, when the coupling is turned on. The spin–orbit shifts of BaZrN₂ are from r²SCAN in VASP.", "check_against_measurements": {"summary": "The valence offsets were compared with published measurements on 103 pairs, whatever face was measured, and the conduction offsets on 40, many of them derived from measured gaps. They were 0.91 and 0.93 eV off (root mean square). Half of the valence offsets were within 0.38 eV, but 19 missed by over 1 eV, and the worst by 3.9 eV. Sorted afterwards, those with a face that is said to be made neutral by a partly filled plane, or with a warning of a field, did no better than predicting no change, and those with a gap of over 6 eV were about 1.2 eV off. The work and the dipole are unchecked. About a fifth of the library was added after this comparison: most of its magnets, ordered alloys and semimetals, every crystal of over 24 atoms, and those with Pr, Nd or a noble gas.", "properties": {"valence offset": {"bar": "missed, with a mean error in a change of 0.92 eV, against a bar of 0.35 and 1.76 for predicting no change", "least_change_taken_as_resolved": "0.95 eV"}, "conduction offset": {"bar": "missed, with a mean error in a change of 0.70 eV, against a bar of 0.35 and 1.42 for predicting no change", "least_change_taken_as_resolved": "0.95 eV"}}}, "known_limit": "Our DFT code often warns that a k-mesh, which is shifted off Γ, lacks the crystal's symmetry. For 107 bulk crystals with that warning, the HSE06 gaps were within 0.1 eV of VASP's. Its effect on the slabs is untested.", "warnings": ["Nothing tests how far the two crystals would react in time, or whether this interface could be grown. Other faces, endings or oxygen contents can give very different values."], "caution": "Some of these results are doubtful; see the notes after them.", "substrate": {"formula": "BaZrN2", "space_group": "P4/nmm", "lattice_lengths_A": [4.163, 4.163, 8.362], "face": "(001)", "cells_in_the_ending": 1, "outer_planes_before_relaxing": "BaN, Zr at 2.2 Å, N₂ at 2.9 Å", "on_the_relaxed_bare_face": "each element's outermost atom lies at a depth of 0.0 Å for Ba, 0.3 Å for N and 2.2 Å for Zr", "hse06_gap_eV": 1.98, "r2scan_rvv10_gap_without_spin_orbit_coupling_eV": 1.43, "spin_orbit_coupling_included": true, "bare_ionisation_energy_eV": 2.73, "bare_electron_affinity_eV": 0.74}, "film": {"formula": "BiSe2", "space_group": "C2/m", "lattice_lengths_A": [16.756, 4.162, 12.138], "face": "(100)", "cells_in_the_ending": 1, "outer_planes_before_relaxing": "BiSe, Se at 0.7 Å, Bi at 1.3 Å, Se at 1.7 Å", "on_the_relaxed_bare_face": "each element's outermost atom lies at a depth of 0.0 Å for Se and 0.9 Å for Bi", "note": "The lattice lengths are the unstrained crystal's, and the bare levels the strained film's.", "hse06_gap_eV": 0.7, "r2scan_rvv10_gap_without_spin_orbit_coupling_eV": 1.05, "spin_orbit_coupling_included": true, "bare_ionisation_energy_eV": 5.64, "bare_electron_affinity_eV": 4.94}, "fit": "1 cell of BiSe₂(100) on 3 of BaZrN₂(001), with [010] along [100], in 52.0 Å² and 120 atoms; the film is strained by +2.9% and +0.0% in the plane and −0.8% along its normal", "values": {"valence_offset_eV": -0.24, "conduction_offset_eV": -1.52, "work_of_separation_J_per_m2": 0.83, "shortest_distance_across_A": 2.21, "interface_dipole_eV": 2.67, "alignment": "staggered (type II), with the lower conduction edge in BiSe₂ and the higher valence edge in BaZrN₂"}, "standard_errors": {}, "definitions": {"valence_offset_eV": "The film's valence edge less the substrate's.", "conduction_offset_eV": "The film's conduction edge less the substrate's.", "work_of_separation_J_per_m2": "The energy to part the interface into two relaxed slabs, with the film still strained.", "shortest_distance_across_A": "The shortest distance between an atom of the substrate and one of the film.", "interface_dipole_eV": "How far joining raises the film's levels against the substrate's, from where a common vacuum level puts them."}, "search": ["the learned potential PET-MAD, with D3's dispersion, relaxed 32 placings, and has a work of separation of 1.12 J/m² for this one, against its own bare slabs", "BaZrN₂ ends, before relaxing and in one cell of its face, in BaN, Zr at 2.2 Å, N₂ at 2.9 Å", "BiSe₂ ends, before relaxing and in one cell of its face, in BiSe, Se at 0.7 Å, Bi at 1.3 Å, Se at 1.7 Å"], "other_endings": [], "bonding": "shortest distance across 2.21 Å (Bi–N, the film's atom first); contacts within 1.17 times their covalent radii and 0.7 Å of both atoms' shortest: Bi–N 1.9 per nm² at 2.21 Å, Se–Ba 7.7 per nm² at 3.16–3.48 Å", "structure": {"cell_A": [[4.163, 0.0, 0.0], [0.0, 12.488, 0.0], [0.0, 0.0, 64.0]], "symbols": "Ba N Zr N N Zr N Ba Ba N Zr N N Zr N Ba Ba N Zr N N Zr N Ba Ba N Zr N N Zr N Ba Ba N Zr N N Zr N Ba Ba N Zr N N Zr N Ba Ba N Zr N N Zr N Ba Ba N Zr N N Zr N Ba Ba N Zr N N Zr N Ba Se Bi Se Bi Se Se Se Se Bi Se Bi Se Se Bi Se Bi Se Se Se Se Bi Se Bi Se Se Bi Se Bi Se Se Se Se Bi Se Bi Se Se Bi Se Bi Se Se Se Se Bi Se Bi Se", "substrate_atoms": 72, "positions_from_the_learned_potential_A": [[0.01, 2.08, 6.54], [2.08, 12.48, 6.89], [2.08, 12.49, 8.86], [0.0, 12.48, 9.6], [2.08, 2.08, 9.6], [4.16, 2.08, 10.32], [0.0, 2.08, 12.31], [2.08, 0.0, 12.49], [0.0, 2.08, 15.04], [2.08, 0.0, 15.22], [2.08, 0.0, 17.21], [0.0, 0.0, 17.94], [2.08, 2.08, 17.94], [0.0, 2.08, 18.68], [0.0, 2.08, 20.67], [2.08, 0.0, 20.85], [0.0, 2.08, 23.4], [2.08, 0.0, 23.58], [2.08, 0.04, 25.59], [0.0, 0.06, 26.32], [2.08, 2.09, 26.43], [0.0, 2.11, 27.17], [0.01, 2.08, 29.2], [2.1, 12.22, 29.23], [0.01, 6.24, 6.54], [2.08, 4.16, 6.89], [2.08, 4.16, 8.86], [0.0, 4.16, 9.6], [2.08, 6.24, 9.6], [4.16, 6.24, 10.32], [0.0, 6.24, 12.31], [2.08, 4.16, 12.49], [0.0, 6.24, 15.04], [2.08, 4.16, 15.22], [2.08, 4.16, 17.21], [0.0, 4.16, 17.94], [2.08, 6.24, 17.94], [0.0, 6.24, 18.68], [0.0, 6.24, 20.67], [2.08, 4.16, 20.85], [0.0, 6.24, 23.4], [2.08, 4.16, 23.58], [2.08, 4.15, 25.6], [0.0, 4.12, 26.31], [2.08, 6.22, 26.24], [0.0, 6.26, 27.01], [0.02, 6.37, 28.93], [2.0, 4.42, 29.63], [0.01, 10.4, 6.54], [2.08, 8.32, 6.89], [2.08, 8.32, 8.86], [0.0, 8.32, 9.6], [2.08, 10.4, 9.6], [4.16, 10.41, 10.32], [0.0, 10.41, 12.31], [2.08, 8.33, 12.49], [0.0, 10.41, 15.04], [2.08, 8.33, 15.22], [2.08, 8.33, 17.21], [0.0, 8.33, 17.94], [2.08, 10.41, 17.94], [0.0, 10.41, 18.68], [0.0, 10.41, 20.67], [2.08, 8.33, 20.85], [0.0, 10.41, 23.4], [2.08, 8.33, 23.58], [2.08, 8.31, 25.55], [4.16, 8.3, 26.18], [2.08, 10.43, 26.18], [4.16, 10.38, 26.92], [4.11, 10.37, 28.83], [2.16, 8.3, 29.55], [3.95, 0.29, 57.46], [1.33, 8.83, 56.72], [2.22, 6.5, 56.29], [1.87, 0.84, 55.68], [3.94, 2.97, 55.48], [3.37, 9.03, 54.85], [3.93, 11.19, 53.89], [3.93, 4.02, 53.34], [1.85, 6.06, 52.98], [1.8, 1.09, 52.33], [1.84, 10.91, 51.76], [3.92, 7.84, 51.66], [1.84, 4.85, 50.51], [3.92, 1.78, 50.43], [3.92, 11.62, 49.81], [3.92, 6.56, 49.26], [1.83, 8.62, 48.92], [1.83, 1.64, 48.27], [1.84, 3.8, 47.31], [1.84, 9.3, 46.65], [3.92, 11.37, 46.31], [3.92, 6.3, 45.77], [3.92, 3.65, 45.15], [1.84, 0.59, 45.06], [3.92, 10.09, 43.91], [1.83, 7.02, 43.82], [1.84, 4.37, 43.21], [1.84, 11.79, 42.66], [3.91, 1.37, 42.32], [3.92, 6.88, 41.67], [3.92, 9.04, 40.7], [3.92, 2.05, 40.05], [1.83, 4.12, 39.7], [1.84, 11.54, 39.16], [1.84, 8.89, 38.55], [3.92, 5.83, 38.45], [1.84, 2.84, 37.31], [3.92, 12.25, 37.22], [3.94, 9.59, 36.64], [3.92, 4.55, 36.03], [1.84, 6.65, 35.66], [1.85, 12.15, 35.04], [2.17, 1.71, 33.91], [1.73, 7.82, 33.6], [3.67, 9.96, 33.65], [4.02, 4.29, 32.18], [0.04, 1.79, 31.54], [1.65, 10.53, 31.82]], "relaxed_positions_A": [[0.01, 2.08, 6.54], [2.08, 12.48, 6.89], [2.08, 12.49, 8.86], [0.0, 12.48, 9.6], [2.08, 2.08, 9.6], [4.16, 2.08, 10.32], [0.0, 2.08, 12.31], [2.08, 0.0, 12.49], [0.0, 2.08, 15.04], [2.08, 0.0, 15.22], [2.08, 0.0, 17.21], [0.0, 0.0, 17.94], [2.08, 2.08, 17.94], [0.0, 2.08, 18.68], [0.0, 2.08, 20.67], [2.08, 0.0, 20.85], [0.0, 2.08, 23.4], [2.08, 0.0, 23.58], [2.08, 0.05, 25.58], [-0.01, 0.08, 26.33], [2.08, 2.1, 26.48], [-0.01, 2.13, 27.18], [-0.04, 2.12, 29.27], [2.09, 12.17, 29.18], [0.01, 6.24, 6.54], [2.08, 4.16, 6.89], [2.08, 4.16, 8.86], [0.0, 4.16, 9.6], [2.08, 6.24, 9.6], [4.16, 6.24, 10.32], [0.0, 6.24, 12.31], [2.08, 4.16, 12.49], [0.0, 6.24, 15.04], [2.08, 4.16, 15.22], [2.08, 4.16, 17.21], [0.0, 4.16, 17.94], [2.08, 6.24, 17.94], [0.0, 6.24, 18.68], [0.0, 6.24, 20.67], [2.08, 4.16, 20.85], [0.0, 6.24, 23.4], [2.08, 4.16, 23.58], [2.08, 4.15, 25.59], [-0.0, 4.11, 26.31], [2.08, 6.22, 26.25], [-0.0, 6.24, 27.01], [-0.01, 6.33, 28.96], [2.03, 4.57, 29.66], [0.01, 10.4, 6.54], [2.08, 8.32, 6.89], [2.08, 8.32, 8.86], [0.0, 8.32, 9.6], [2.08, 10.4, 9.6], [4.16, 10.41, 10.32], [0.0, 10.41, 12.31], [2.08, 8.33, 12.49], [0.0, 10.41, 15.04], [2.08, 8.33, 15.22], [2.08, 8.33, 17.21], [0.0, 8.33, 17.94], [2.08, 10.41, 17.94], [0.0, 10.41, 18.68], [0.0, 10.41, 20.67], [2.08, 8.33, 20.85], [0.0, 10.41, 23.4], [2.08, 8.33, 23.58], [2.08, 8.31, 25.55], [4.16, 8.31, 26.22], [2.08, 10.45, 26.2], [4.15, 10.39, 26.91], [4.1, 10.41, 28.85], [2.17, 8.33, 29.37], [4.03, 0.23, 57.37], [1.41, 8.77, 56.63], [2.31, 6.44, 56.19], [1.96, 0.78, 55.58], [4.02, 2.92, 55.39], [3.45, 8.97, 54.75], [4.02, 11.14, 53.79], [4.01, 3.96, 53.24], [1.94, 6.0, 52.88], [1.89, 1.03, 52.23], [1.92, 10.85, 51.66], [4.01, 7.79, 51.56], [1.92, 4.8, 50.42], [4.0, 1.73, 50.33], [4.01, 11.56, 49.71], [4.01, 6.5, 49.16], [1.92, 8.57, 48.82], [1.92, 1.58, 48.18], [1.93, 3.74, 47.21], [1.93, 9.25, 46.56], [4.0, 11.32, 46.21], [4.01, 6.25, 45.67], [4.01, 3.6, 45.06], [1.92, 0.54, 44.96], [4.01, 10.03, 43.81], [1.92, 6.96, 43.73], [1.92, 4.31, 43.11], [1.92, 11.74, 42.56], [4.0, 1.31, 42.22], [4.0, 6.82, 41.57], [4.01, 8.98, 40.61], [4.01, 2.0, 39.95], [1.92, 4.07, 39.61], [1.92, 11.49, 39.07], [1.92, 8.84, 38.45], [4.01, 5.77, 38.36], [1.92, 2.78, 37.21], [4.0, 12.2, 37.12], [4.02, 9.52, 36.57], [3.99, 4.48, 35.9], [1.93, 6.55, 35.59], [1.97, 12.13, 34.97], [2.41, 1.69, 33.85], [1.73, 7.64, 33.48], [3.54, 9.83, 33.54], [3.96, 4.26, 32.31], [0.14, 1.82, 31.45], [1.56, 10.42, 31.75]], "largest_force_eV_per_A": 0.057}, "notes_on_the_results": {"warnings": ["Alone, the slab of BiSe₂ has rearranged, moving an atom of Bi by 4.0 Å. Its bare levels are that slab's, and the work is measured against it.", "The joined cell is the search's own, and wasn't started again from the lower bare film, so it may not be the lowest. A lower one would have a higher work, and could have another line-up and dipole.", "The comparison with measurements had each search's own bare slabs and joined cell, so it doesn't test a work that is found this way.", "The comparison with measurements had no search of the whole zone, and took every spin–orbit shift from r²SCAN, so it doesn't test how the edges of BiSe₂ are found here."]}, "run_times": ["structure search with the learned potential PET-MAD and D3 (120 atoms): 315 s on 16 vCPUs (AMD EPYC).", "r²SCAN+rVV10 potentials and edges of a bulk crystal in our DFT code, 2 runs (8 to 12 atoms): 4 to 14 s each on 16 vCPUs (AMD EPYC).", "HSE06 band edges of a bulk crystal in our DFT code, 2 runs (8 to 12 atoms): 15 to 23 s each on 16 vCPUs (AMD EPYC).", "r²SCAN+rVV10 relaxation of a slab in our DFT code, 3 runs (48 to 120 atoms): 89 to 1,040 s each on 16 vCPUs (Intel Xeon).", "r²SCAN+rVV10 single point of a slab in our DFT code, 3 runs (48 to 120 atoms): 38 to 461 s each on 16 vCPUs (Intel Xeon).", "r²SCAN+rVV10 relaxation of the film that starts from the table's slab in our DFT code (48 atoms): 117 s on 16 vCPUs (Intel Xeon).", "r²SCAN+rVV10 single point of the film that starts from the table's slab in our DFT code (48 atoms): 70 s on 16 vCPUs (Intel Xeon).", "HSE06 band edges of BaZrN₂, at listed points and over the zone, in our DFT code (8 atoms): 10 s on 16 vCPUs (AMD EPYC).", "HSE06 band edges of BiSe₂, at listed points and over the zone, in our DFT code (12 atoms): 23 s on 16 vCPUs (AMD EPYC).", "HSE06 band edges of BiSe₂ over the zone, without and with spin–orbit coupling, each started from r²SCAN, in our DFT code (12 atoms): 514 s on 16 vCPUs (Intel Xeon)."]}